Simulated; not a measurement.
{"series": "Thermal ALD on Rh(211) from Rh(acac)3", "what_changes": "the co-reactant", "about": "These values are gathered from the members' own records, and the series may have further members that aren't given here. A pair of members is compared in the methods that have both. The methods disagree on it if two put it in opposite orders, each by more than any stated margin, and it's otherwise too close to tell if one is within that margin. Signs are counted likewise. A percentage is null where the mean size is within the margin. Agreement between methods doesn't show that they're right.", "quantities": [{"quantity": "the lowest temperature at which the film grows, limited or not, in K", "methods_and_checks": ["Our own mean-field simulations of thermal ALD on one face of the film, every 25 °C from 50 to 650 °C, with rate constants from plane-wave DFT: rev-vdW-DF2's structures and vibrations, and each functional's single points. Doses are 10 Pa of the precursor for 2 s and 100 Pa of each co-reactant for 10 s. optB88-vdW is close kin to rev-vdW-DF2, and RPBE has no dispersion, which can give a molecule a false barrier to landing. The model has only the film's own surface and buries free carbon only where a quantity says so, so it can miss the decomposition that ends a real window. It assumes that by-products never return, so that an uphill cycle can run, that a dose of Si or B limits itself, and that just one layer of a compound film can react in a cycle, and mixes freely. It also assumes that H and a co-reactant's own species don't crowd the precursor's, though in DFT's layers they do. Many windows rest on that, so a note gives rev-vdW-DF2's value with shared crowding where it differs. Each cycle has its own list of steps, whose choice can change a carbon-bearing precursor's growth hundreds of times, and decide whether there is any. A full layer can jam, since a step's products need their whole size in it, which can give a false lack of growth. Growth can be very sensitive to those sizes: making one residue 7% smaller cut one cycle's a hundredfold, and giving fragments that differ only in H their own sizes, in place of one, moved some onsets by over 200 K, in several functionals alike. Growth counts as the film's where it's near its composition, the precursor doesn't go on depositing with its residues, and no one foreign solid stays favoured, with over one atom a nm² of its foreign elements on the face, through all the doses (in unlimited growth, the precursor's) of the last cycle, or of most of the last ones where they swing. One usually is after some dose, so a real film may be impure. Growth doesn't count as self-limited where a longer dose of the precursor, or of a co-reactant with Al or Zn, was found to raise the deposit steeply, to several layers. All four functionals put every checked deposition from a halide, a carbonyl or RuO4 too far uphill, by about half of its enthalpy's mean size, so a lack of growth, or etching, may be false even where they agree. This model missed our pass mark against published processes (70% of each outcome right, and temperatures within 50 K, better than guessing their median and 75% in order). So did an earlier version, whose cases guided its changes. It ran at its own doses, on flat faces, and is fitted to no case, but wasn't built blind to any. Growth counted, self-limited or not, at any temperature that the paper tried, unless one foreign solid stayed favoured. The figures are rev-vdW-DF2's. Its new cases are too few for a pass. Of 6 processes that grew the metal, it grew it in 3, but all of those are just old cases with one more dose. In 6 that grew an oxide or a nitride, it grew no metal, but nothing else either. For 7 precursors, its temperatures of decomposition were a mean 219 K from the published ones (42% of the absolute temperature; +162 K with its sign), or 120 K (23%; +40 K) if their carbon can become graphite, against 85 K for guessing their median. Many of the published ones are only upper bounds, and one is disputed. On the old cases, which are no test of the changes, it grew the metal in 19 of the 24 that did (RPBE in 4, and rev-vdW-DF2 in 2 if every adsorbate crowds every other), and wrongly in 3 of the 11 that didn't. It was off by 78 K (16%; +58 K) in 18 lowest reported temperatures of growth, against 47 K for guessing, and by 267 K (50%; +255 K) in 8 of decomposition, or 126 K (24%; +37 K) with graphite, against 86 K. Temperatures outside 50 to 650 °C count as those ends, and without graphite 9 of the 15 precursors didn't decompose below 650 °C. Most of the processes that grew the metal burn the ligands of Ru, Rh or Ir, and none confirms the model's growth from a chloride, or of a silicide or an aluminide. The model also missed our pass mark on published processes for Co, Cu, Ni, Pt, W and four nitrides, with no silicide or aluminide among them. They were listed beforehand, but the model was then changed after runs on closely related cycles, and a few weren't calculated. In rev-vdW-DF2 it grew the metal in 13 of 15 that did (7 if every adsorbate crowds every other, and 4 in RPBE), though two of those were only a Cu precursor's own decomposition. The count stayed at 13 until more of nitrogen's steps were added, which made it 14, but that came after these results had been seen, so the gain is no test. It grew the metal in just 2 of 12 more that had been set aside as poorer tests. It grew a conducting nitride in 2 of 10 that did, and only from 450 °C. Of 28 that gave an oxide, another nitride or nothing, it wrongly grew the conductor in 11 (4 with that crowding), and nothing in 14. With O₂ or O₃ as the only co-reactant, all 12 processes of Co, Cu, Ni and W really gave oxides, but it gave the metal in 7. It was off by a mean 122 K (23% of the absolute temperature; +89 K with its sign) in 11 lowest reported temperatures of growth, most of all on the nitrides, against 79 K for guessing their median. In 11 temperatures of decomposition, many only bounds and none on Cu or Ni, it was off by 264 K (51%; +264 K), or 135 K (26%; +84 K) with graphite, against 66 K. Those figures count as 650 °C the 2 that didn't grow below that, and the 7 that didn't decompose (1 with graphite)."], "members": [{"member": "Al(CH3)3", "note": "None up to 923 K in rev-vdW-DF2, r²SCAN+rVV10, optB88-vdW and RPBE. In the model all sites are alike, and each fragment and top has the best place that was found, so on this face every site can act as the step's edge, and the terraces have no paths of their own. The precursor's carbon has no sink in the model's main runs, so any that stays shuts the face, and limits the growth by assumption. A lack of deposition by the precursor alone, or a window's upper end, is therefore no sign that it's stable. In the other limit, if its carbon can also become graphite with no barrier, which may be too easy, the precursor alone first goes on depositing at 200 °C in rev-vdW-DF2. Only bare C atoms and chains become graphite, so any other fragments can jam the face, and delay that by over 100 K. Near or below the simulated amounts of C*, DFT's layers rebuild the face or react, so their saturation is unsure, and a real face may go on reacting."}, {"member": "B2H6", "note": "None up to 923 K in rev-vdW-DF2, r²SCAN+rVV10, optB88-vdW and RPBE. In the model all sites are alike, and each fragment and top has the best place that was found, so on this face every site can act as the step's edge, and the terraces have no paths of their own. The precursor's carbon has no sink in the model's main runs, so any that stays shuts the face, and limits the growth by assumption. A lack of deposition by the precursor alone, or a window's upper end, is therefore no sign that it's stable. In the other limit, if its carbon can also become graphite with no barrier, which may be too easy, the precursor alone first goes on depositing at 200 °C in rev-vdW-DF2. Only bare C atoms and chains become graphite, so any other fragments can jam the face, and delay that by over 100 K. Near or below the simulated amounts of B* and C*, DFT's layers rebuild the face or react, so their saturation is unsure, and a real face may go on reacting."}, {"member": "CH3OH", "note": "None up to 923 K in rev-vdW-DF2, r²SCAN+rVV10, optB88-vdW and RPBE. In the model all sites are alike, and each fragment and top has the best place that was found, so on this face every site can act as the step's edge, and the terraces have no paths of their own. The precursor's carbon has no sink in the model's main runs, so any that stays shuts the face, and limits the growth by assumption. A lack of deposition by the precursor alone, or a window's upper end, is therefore no sign that it's stable. In the other limit, if its carbon can also become graphite with no barrier, which may be too easy, the precursor alone first goes on depositing at 200 °C in rev-vdW-DF2. Only bare C atoms and chains become graphite, so any other fragments can jam the face, and delay that by over 100 K. Near or below the simulated amounts of C*, DFT's layers rebuild the face or react, so their saturation is unsure, and a real face may go on reacting."}, {"member": "H2", "note": "None up to 923 K in RPBE. At 300 °C rev-vdW-DF2 favours solid C after Rh(acac)3, by 0.71 eV an atom. The model keeps such atoms on top, for another dose to remove, so a real film may be less pure, or that solid. In the model all sites are alike, and each fragment and top has the best place that was found, so on this face every site can act as the step's edge, and the terraces have no paths of their own. The precursor's carbon has no sink in the model's main runs, so any that stays shuts the face, and limits the growth by assumption. A lack of deposition by the precursor alone, or a window's upper end, is therefore no sign that it's stable. In the other limit, if its carbon can also become graphite with no barrier, which may be too easy, the precursor alone first goes on depositing at 200 °C in rev-vdW-DF2. Only bare C atoms and chains become graphite, so any other fragments can jam the face, and delay that by over 100 K. Near or below the simulated amounts of C*, DFT's layers rebuild the face or react, so their saturation is unsure, and a real face may go on reacting.", "rev-vdW-DF2": 473.0, "r²SCAN+rVV10": 523.0, "optB88-vdW": 473.0}, {"member": "H2O", "note": "None up to 923 K in RPBE. With shared crowding, 498 K. The cycles already deposit from 373 K in rev-vdW-DF2 (solid C), and only the favouring of that solid keeps this from counting. How much of it would form wasn't calculated. At 275 °C rev-vdW-DF2 favours solid C after Rh(acac)3, by 0.69 eV an atom. The model keeps such atoms on top, for another dose to remove, so a real film may be less pure, or that solid. In the model all sites are alike, and each fragment and top has the best place that was found, so on this face every site can act as the step's edge, and the terraces have no paths of their own. The precursor's carbon has no sink in the model's main runs, so any that stays shuts the face, and limits the growth by assumption. A lack of deposition by the precursor alone, or a window's upper end, is therefore no sign that it's stable. In the other limit, if its carbon can also become graphite with no barrier, which may be too easy, the precursor alone first goes on depositing at 200 °C in rev-vdW-DF2. Only bare C atoms and chains become graphite, so any other fragments can jam the face, and delay that by over 100 K. Near or below the simulated amounts of C*, DFT's layers rebuild the face or react, so their saturation is unsure, and a real face may go on reacting.", "rev-vdW-DF2": 398.0, "r²SCAN+rVV10": 423.0, "optB88-vdW": 398.0}, {"member": "HCOOH", "note": "None up to 923 K in RPBE. With shared crowding, 573 K. The cycles already deposit from 498 K in rev-vdW-DF2 (solid C), 523 K in r²SCAN+rVV10 (solid C) and 498 K in optB88-vdW (solid C), and only the favouring of that solid keeps this from counting. How much of it would form wasn't calculated. At 375 °C rev-vdW-DF2 favours solid C after Rh(acac)3, by 0.67 eV an atom. The model keeps such atoms on top, for another dose to remove, so a real film may be less pure, or that solid. In the model all sites are alike, and each fragment and top has the best place that was found, so on this face every site can act as the step's edge, and the terraces have no paths of their own. The precursor's carbon has no sink in the model's main runs, so any that stays shuts the face, and limits the growth by assumption. A lack of deposition by the precursor alone, or a window's upper end, is therefore no sign that it's stable. In the other limit, if its carbon can also become graphite with no barrier, which may be too easy, the precursor alone first goes on depositing at 200 °C in rev-vdW-DF2. Only bare C atoms and chains become graphite, so any other fragments can jam the face, and delay that by over 100 K.", "rev-vdW-DF2": 598.0, "r²SCAN+rVV10": 623.0, "optB88-vdW": 598.0}, {"member": "N2H4", "note": "None up to 923 K in RPBE. With shared crowding, 648 K. The cycles already deposit from 473 K in rev-vdW-DF2 (solid C) and 473 K in optB88-vdW (solid C), and only the favouring of that solid keeps this from counting. How much of it would form wasn't calculated. At 325 °C rev-vdW-DF2 favours solid C after Rh(acac)3, by 0.61 eV an atom. The model keeps such atoms on top, for another dose to remove, so a real film may be less pure, or that solid. In the model all sites are alike, and each fragment and top has the best place that was found, so on this face every site can act as the step's edge, and the terraces have no paths of their own. The precursor's carbon has no sink in the model's main runs, so any that stays shuts the face, and limits the growth by assumption. A lack of deposition by the precursor alone, or a window's upper end, is therefore no sign that it's stable. In the other limit, if its carbon can also become graphite with no barrier, which may be too easy, the precursor alone first goes on depositing at 200 °C in rev-vdW-DF2. Only bare C atoms and chains become graphite, so any other fragments can jam the face, and delay that by over 100 K.", "rev-vdW-DF2": 498.0, "r²SCAN+rVV10": 523.0, "optB88-vdW": 498.0}, {"member": "NH3", "note": "None up to 923 K in RPBE. With shared crowding, 648 K. The cycles already deposit from 573 K in rev-vdW-DF2 (solid C), 598 K in r²SCAN+rVV10 (solid C) and 548 K in optB88-vdW (solid C), and only the favouring of that solid keeps this from counting. How much of it would form wasn't calculated. At 375 °C rev-vdW-DF2 favours solid C after Rh(acac)3, by 0.66 eV an atom. The model keeps such atoms on top, for another dose to remove, so a real film may be less pure, or that solid. In the model all sites are alike, and each fragment and top has the best place that was found, so on this face every site can act as the step's edge, and the terraces have no paths of their own. The precursor's carbon has no sink in the model's main runs, so any that stays shuts the face, and limits the growth by assumption. A lack of deposition by the precursor alone, or a window's upper end, is therefore no sign that it's stable. In the other limit, if its carbon can also become graphite with no barrier, which may be too easy, the precursor alone first goes on depositing at 200 °C in rev-vdW-DF2. Only bare C atoms and chains become graphite, so any other fragments can jam the face, and delay that by over 100 K. Near or below the simulated amounts of C*, DFT's layers rebuild the face or react, so their saturation is unsure, and a real face may go on reacting.", "rev-vdW-DF2": 623.0, "r²SCAN+rVV10": 648.0, "optB88-vdW": 623.0}, {"member": "O2", "note": "None up to 923 K in RPBE. With shared crowding, 923 K. The cycles already deposit from 373 K in optB88-vdW (solid C), and only the favouring of that solid keeps this from counting. How much of it would form wasn't calculated. At 275 °C rev-vdW-DF2 favours solid C after Rh(acac)3, by 0.66 eV an atom; and RhO2 after O2, by 0.46 eV an atom. The model keeps such atoms on top, for another dose to remove, so a real film may be less pure, or that solid. In the model all sites are alike, and each fragment and top has the best place that was found, so on this face every site can act as the step's edge, and the terraces have no paths of their own. The precursor's carbon has no sink in the model's main runs, so any that stays shuts the face, and limits the growth by assumption. A lack of deposition by the precursor alone, or a window's upper end, is therefore no sign that it's stable. In the other limit, if its carbon can also become graphite with no barrier, which may be too easy, the precursor alone first goes on depositing at 200 °C in rev-vdW-DF2. Only bare C atoms and chains become graphite, so any other fragments can jam the face, and delay that by over 100 K. RhO2 leaves as fast as its vapour pressure in the model allows at 350 to 425 °C in RPBE. That rate is an upper bound, and the pressure can be several powers of ten off, so any etching, onset or end of growth there is unsure. Up to 400 °C the film is etched as RhO2 in only some functionals (375 to 400 °C in RPBE), so that may be their error. At 375 °C that gas's vapour pressure is about 1e-17 Pa in rev-vdW-DF2, 1e-23 Pa in r²SCAN+rVV10, 1e-18 Pa in optB88-vdW and 1e-5 Pa in RPBE. In rev-vdW-DF2 at 75 to 150 and 325 to 650 °C the cycles leave over 1.5 units of adsorbed oxide on each nm². It's crowded by its footprint, a rough rule on which the growth can depend strongly. Near or below the simulated amounts of C* and O*, DFT's layers rebuild the face or react, so their saturation is unsure, and a real face may go on reacting.", "rev-vdW-DF2": 373.0, "r²SCAN+rVV10": 448.0, "optB88-vdW": 398.0}, {"member": "O2 and then H2", "note": "None up to 923 K in RPBE. With shared crowding, 423 K. At 250 °C rev-vdW-DF2 favours solid C after Rh(acac)3, by 0.67 eV an atom; and RhO2 after O2, by 0.48 eV an atom. The model keeps such atoms on top, for another dose to remove, so a real film may be less pure, or that solid. In the model all sites are alike, and each fragment and top has the best place that was found, so on this face every site can act as the step's edge, and the terraces have no paths of their own. The precursor's carbon has no sink in the model's main runs, so any that stays shuts the face, and limits the growth by assumption. A lack of deposition by the precursor alone, or a window's upper end, is therefore no sign that it's stable. In the other limit, if its carbon can also become graphite with no barrier, which may be too easy, the precursor alone first goes on depositing at 200 °C in rev-vdW-DF2. Only bare C atoms and chains become graphite, so any other fragments can jam the face, and delay that by over 100 K. RhO2 leaves as fast as its vapour pressure in the model allows at 350 to 425 °C in RPBE. That rate is an upper bound, and the pressure can be several powers of ten off, so any etching, onset or end of growth there is unsure. At 100 °C in optB88-vdW; 50 °C in RPBE the cycles don't settle, but swing, and their mean is given. Such swings need the model's uniform layer, and may not be real. Up to 400 °C the film is etched as RhO2 in only some functionals (375 to 400 °C in RPBE), so that may be their error. At 375 °C that gas's vapour pressure is about 1e-17 Pa in rev-vdW-DF2, 1e-23 Pa in r²SCAN+rVV10, 1e-18 Pa in optB88-vdW and 1e-5 Pa in RPBE. Near or below the simulated amounts of C* and O*, DFT's layers rebuild the face or react, so their saturation is unsure, and a real face may go on reacting.", "rev-vdW-DF2": 373.0, "r²SCAN+rVV10": 448.0, "optB88-vdW": 348.0}, {"member": "O3", "note": "None up to 923 K in RPBE. With shared crowding, 923 K. At 250 °C rev-vdW-DF2 favours solid C after Rh(acac)3, by 0.64 eV an atom; and RhO2 after O3, by 1.06 eV an atom. The model keeps such atoms on top, for another dose to remove, so a real film may be less pure, or that solid. In the model all sites are alike, and each fragment and top has the best place that was found, so on this face every site can act as the step's edge, and the terraces have no paths of their own. The precursor's carbon has no sink in the model's main runs, so any that stays shuts the face, and limits the growth by assumption. A lack of deposition by the precursor alone, or a window's upper end, is therefore no sign that it's stable. In the other limit, if its carbon can also become graphite with no barrier, which may be too easy, the precursor alone first goes on depositing at 200 °C in rev-vdW-DF2. Only bare C atoms and chains become graphite, so any other fragments can jam the face, and delay that by over 100 K. RhO2 leaves as fast as its vapour pressure in the model allows at 375 to 650 °C in RPBE. That rate is an upper bound, and the pressure can be several powers of ten off, so any etching, onset or end of growth there is unsure. At 150 °C in r²SCAN+rVV10 the cycles don't settle, but swing, and their mean is given. Such swings need the model's uniform layer, and may not be real. Up to 400 °C the film is etched as RhO2 in only some functionals (375 to 400 °C in RPBE), so that may be their error. At 375 °C that gas's vapour pressure is about 1e-17 Pa in rev-vdW-DF2, 1e-23 Pa in r²SCAN+rVV10, 1e-18 Pa in optB88-vdW and 1e-5 Pa in RPBE. In rev-vdW-DF2 at 50 to 225 and 325 to 650 °C the cycles leave over 1.5 units of adsorbed oxide on each nm². It's crowded by its footprint, a rough rule on which the growth can depend strongly. Near or below the simulated amounts of C* and O*, DFT's layers rebuild the face or react, so their saturation is unsure, and a real face may go on reacting.", "rev-vdW-DF2": 373.0, "r²SCAN+rVV10": 448.0, "optB88-vdW": 373.0}, {"member": "O3 and then H2", "note": "None up to 923 K in RPBE. With shared crowding, 423 K. At 250 °C rev-vdW-DF2 favours solid C after Rh(acac)3, by 0.67 eV an atom; and RhO2 after O3, by 1.06 eV an atom. The model keeps such atoms on top, for another dose to remove, so a real film may be less pure, or that solid. In the model all sites are alike, and each fragment and top has the best place that was found, so on this face every site can act as the step's edge, and the terraces have no paths of their own. The precursor's carbon has no sink in the model's main runs, so any that stays shuts the face, and limits the growth by assumption. A lack of deposition by the precursor alone, or a window's upper end, is therefore no sign that it's stable. In the other limit, if its carbon can also become graphite with no barrier, which may be too easy, the precursor alone first goes on depositing at 200 °C in rev-vdW-DF2. Only bare C atoms and chains become graphite, so any other fragments can jam the face, and delay that by over 100 K. RhO2 leaves as fast as its vapour pressure in the model allows at 375 to 650 °C in RPBE. That rate is an upper bound, and the pressure can be several powers of ten off, so any etching, onset or end of growth there is unsure. Up to 400 °C the film is etched as RhO2 in only some functionals (375 to 400 °C in RPBE), so that may be their error. At 375 °C that gas's vapour pressure is about 1e-17 Pa in rev-vdW-DF2, 1e-23 Pa in r²SCAN+rVV10, 1e-18 Pa in optB88-vdW and 1e-5 Pa in RPBE. Near or below the simulated amounts of C* and O*, DFT's layers rebuild the face or react, so their saturation is unsure, and a real face may go on reacting.", "rev-vdW-DF2": 373.0, "r²SCAN+rVV10": 448.0, "optB88-vdW": 348.0}, {"member": "Si2H6", "note": "None up to 923 K in rev-vdW-DF2, r²SCAN+rVV10, optB88-vdW and RPBE. In the model all sites are alike, and each fragment and top has the best place that was found, so on this face every site can act as the step's edge, and the terraces have no paths of their own. The precursor's carbon has no sink in the model's main runs, so any that stays shuts the face, and limits the growth by assumption. A lack of deposition by the precursor alone, or a window's upper end, is therefore no sign that it's stable. In the other limit, if its carbon can also become graphite with no barrier, which may be too easy, the precursor alone first goes on depositing at 200 °C in rev-vdW-DF2. Only bare C atoms and chains become graphite, so any other fragments can jam the face, and delay that by over 100 K. Near or below the simulated amounts of C* and Si*, DFT's layers rebuild the face or react, so their saturation is unsure, and a real face may go on reacting."}, {"member": "SiH4", "note": "None up to 923 K in rev-vdW-DF2, r²SCAN+rVV10, optB88-vdW and RPBE. In the model all sites are alike, and each fragment and top has the best place that was found, so on this face every site can act as the step's edge, and the terraces have no paths of their own. The precursor's carbon has no sink in the model's main runs, so any that stays shuts the face, and limits the growth by assumption. A lack of deposition by the precursor alone, or a window's upper end, is therefore no sign that it's stable. In the other limit, if its carbon can also become graphite with no barrier, which may be too easy, the precursor alone first goes on depositing at 200 °C in rev-vdW-DF2. Only bare C atoms and chains become graphite, so any other fragments can jam the face, and delay that by over 100 K. Near or below the simulated amounts of C* and Si*, DFT's layers rebuild the face or react, so their saturation is unsure, and a real face may go on reacting."}], "agreement": {"margin": 25.0, "all methods": {"on_each_member's_sign": {"agree": 9, "disagree": 0}, "on_each_pair's_order": {"agree": 24, "disagree": 0, "too_close_to_tell": 12}}, "r²SCAN+rVV10 against rev-vdW-DF2": {"on_each_member's_sign": {"agree": 9, "disagree": 0}, "on_each_pair's_order": {"agree": 24, "disagree": 0, "too_close_to_tell": 12}, "mean_difference": 50.0, "mean_absolute_difference_as_percent_of_the_mean_size": 11.0, "mean_absolute_difference_in_changes_between_members_as_percent_of_their_mean_size": 24.7}, "optB88-vdW against rev-vdW-DF2": {"on_each_member's_sign": {"agree": 9, "disagree": 0}, "on_each_pair's_order": {"agree": 24, "disagree": 0, "too_close_to_tell": 12}, "mean_difference": -2.78, "mean_absolute_difference_as_percent_of_the_mean_size": 1.8, "mean_absolute_difference_in_changes_between_members_as_percent_of_their_mean_size": 13.6}}}, {"quantity": "the width of the film's window of self-limited growth up to 400 °C, in K (25 for each temperature in it)", "methods_and_checks": ["Our own mean-field simulations of thermal ALD on one face of the film, every 25 °C from 50 to 650 °C, with rate constants from plane-wave DFT: rev-vdW-DF2's structures and vibrations, and each functional's single points. Doses are 10 Pa of the precursor for 2 s and 100 Pa of each co-reactant for 10 s. optB88-vdW is close kin to rev-vdW-DF2, and RPBE has no dispersion, which can give a molecule a false barrier to landing. The model has only the film's own surface and buries free carbon only where a quantity says so, so it can miss the decomposition that ends a real window. It assumes that by-products never return, so that an uphill cycle can run, that a dose of Si or B limits itself, and that just one layer of a compound film can react in a cycle, and mixes freely. It also assumes that H and a co-reactant's own species don't crowd the precursor's, though in DFT's layers they do. Many windows rest on that, so a note gives rev-vdW-DF2's value with shared crowding where it differs. Each cycle has its own list of steps, whose choice can change a carbon-bearing precursor's growth hundreds of times, and decide whether there is any. A full layer can jam, since a step's products need their whole size in it, which can give a false lack of growth. Growth can be very sensitive to those sizes: making one residue 7% smaller cut one cycle's a hundredfold, and giving fragments that differ only in H their own sizes, in place of one, moved some onsets by over 200 K, in several functionals alike. Growth counts as the film's where it's near its composition, the precursor doesn't go on depositing with its residues, and no one foreign solid stays favoured, with over one atom a nm² of its foreign elements on the face, through all the doses (in unlimited growth, the precursor's) of the last cycle, or of most of the last ones where they swing. One usually is after some dose, so a real film may be impure. Growth doesn't count as self-limited where a longer dose of the precursor, or of a co-reactant with Al or Zn, was found to raise the deposit steeply, to several layers. All four functionals put every checked deposition from a halide, a carbonyl or RuO4 too far uphill, by about half of its enthalpy's mean size, so a lack of growth, or etching, may be false even where they agree. This model missed our pass mark against published processes (70% of each outcome right, and temperatures within 50 K, better than guessing their median and 75% in order). So did an earlier version, whose cases guided its changes. It ran at its own doses, on flat faces, and is fitted to no case, but wasn't built blind to any. Growth counted, self-limited or not, at any temperature that the paper tried, unless one foreign solid stayed favoured. The figures are rev-vdW-DF2's. Its new cases are too few for a pass. Of 6 processes that grew the metal, it grew it in 3, but all of those are just old cases with one more dose. In 6 that grew an oxide or a nitride, it grew no metal, but nothing else either. For 7 precursors, its temperatures of decomposition were a mean 219 K from the published ones (42% of the absolute temperature; +162 K with its sign), or 120 K (23%; +40 K) if their carbon can become graphite, against 85 K for guessing their median. Many of the published ones are only upper bounds, and one is disputed. On the old cases, which are no test of the changes, it grew the metal in 19 of the 24 that did (RPBE in 4, and rev-vdW-DF2 in 2 if every adsorbate crowds every other), and wrongly in 3 of the 11 that didn't. It was off by 78 K (16%; +58 K) in 18 lowest reported temperatures of growth, against 47 K for guessing, and by 267 K (50%; +255 K) in 8 of decomposition, or 126 K (24%; +37 K) with graphite, against 86 K. Temperatures outside 50 to 650 °C count as those ends, and without graphite 9 of the 15 precursors didn't decompose below 650 °C. Most of the processes that grew the metal burn the ligands of Ru, Rh or Ir, and none confirms the model's growth from a chloride, or of a silicide or an aluminide. The model also missed our pass mark on published processes for Co, Cu, Ni, Pt, W and four nitrides, with no silicide or aluminide among them. They were listed beforehand, but the model was then changed after runs on closely related cycles, and a few weren't calculated. In rev-vdW-DF2 it grew the metal in 13 of 15 that did (7 if every adsorbate crowds every other, and 4 in RPBE), though two of those were only a Cu precursor's own decomposition. The count stayed at 13 until more of nitrogen's steps were added, which made it 14, but that came after these results had been seen, so the gain is no test. It grew the metal in just 2 of 12 more that had been set aside as poorer tests. It grew a conducting nitride in 2 of 10 that did, and only from 450 °C. Of 28 that gave an oxide, another nitride or nothing, it wrongly grew the conductor in 11 (4 with that crowding), and nothing in 14. With O₂ or O₃ as the only co-reactant, all 12 processes of Co, Cu, Ni and W really gave oxides, but it gave the metal in 7. It was off by a mean 122 K (23% of the absolute temperature; +89 K with its sign) in 11 lowest reported temperatures of growth, most of all on the nitrides, against 79 K for guessing their median. In 11 temperatures of decomposition, many only bounds and none on Cu or Ni, it was off by 264 K (51%; +264 K), or 135 K (26%; +84 K) with graphite, against 66 K. Those figures count as 650 °C the 2 that didn't grow below that, and the 7 that didn't decompose (1 with graphite)."], "members": [{"member": "Al(CH3)3", "note": "In the model all sites are alike, and each fragment and top has the best place that was found, so on this face every site can act as the step's edge, and the terraces have no paths of their own. The precursor's carbon has no sink in the model's main runs, so any that stays shuts the face, and limits the growth by assumption. A lack of deposition by the precursor alone, or a window's upper end, is therefore no sign that it's stable. In the other limit, if its carbon can also become graphite with no barrier, which may be too easy, the precursor alone first goes on depositing at 200 °C in rev-vdW-DF2. Only bare C atoms and chains become graphite, so any other fragments can jam the face, and delay that by over 100 K. Near or below the simulated amounts of C*, DFT's layers rebuild the face or react, so their saturation is unsure, and a real face may go on reacting.", "rev-vdW-DF2": 0.0, "r²SCAN+rVV10": 0.0, "optB88-vdW": 0.0, "RPBE": 0.0}, {"member": "B2H6", "note": "In the model all sites are alike, and each fragment and top has the best place that was found, so on this face every site can act as the step's edge, and the terraces have no paths of their own. The precursor's carbon has no sink in the model's main runs, so any that stays shuts the face, and limits the growth by assumption. A lack of deposition by the precursor alone, or a window's upper end, is therefore no sign that it's stable. In the other limit, if its carbon can also become graphite with no barrier, which may be too easy, the precursor alone first goes on depositing at 200 °C in rev-vdW-DF2. Only bare C atoms and chains become graphite, so any other fragments can jam the face, and delay that by over 100 K. Near or below the simulated amounts of B* and C*, DFT's layers rebuild the face or react, so their saturation is unsure, and a real face may go on reacting.", "rev-vdW-DF2": 0.0, "r²SCAN+rVV10": 0.0, "optB88-vdW": 0.0, "RPBE": 0.0}, {"member": "CH3OH", "note": "In the model all sites are alike, and each fragment and top has the best place that was found, so on this face every site can act as the step's edge, and the terraces have no paths of their own. The precursor's carbon has no sink in the model's main runs, so any that stays shuts the face, and limits the growth by assumption. A lack of deposition by the precursor alone, or a window's upper end, is therefore no sign that it's stable. In the other limit, if its carbon can also become graphite with no barrier, which may be too easy, the precursor alone first goes on depositing at 200 °C in rev-vdW-DF2. Only bare C atoms and chains become graphite, so any other fragments can jam the face, and delay that by over 100 K. Near or below the simulated amounts of C*, DFT's layers rebuild the face or react, so their saturation is unsure, and a real face may go on reacting.", "rev-vdW-DF2": 0.0, "r²SCAN+rVV10": 0.0, "optB88-vdW": 0.0, "RPBE": 0.0}, {"member": "H2", "note": "The precursor's own deposition leaves 0 K of rev-vdW-DF2's window if its carbon can also become graphite with no barrier. At 300 °C rev-vdW-DF2 favours solid C after Rh(acac)3, by 0.71 eV an atom. The model keeps such atoms on top, for another dose to remove, so a real film may be less pure, or that solid. In the model all sites are alike, and each fragment and top has the best place that was found, so on this face every site can act as the step's edge, and the terraces have no paths of their own. The precursor's carbon has no sink in the model's main runs, so any that stays shuts the face, and limits the growth by assumption. A lack of deposition by the precursor alone, or a window's upper end, is therefore no sign that it's stable. In the other limit, if its carbon can also become graphite with no barrier, which may be too easy, the precursor alone first goes on depositing at 200 °C in rev-vdW-DF2. Only bare C atoms and chains become graphite, so any other fragments can jam the face, and delay that by over 100 K. Near or below the simulated amounts of C*, DFT's layers rebuild the face or react, so their saturation is unsure, and a real face may go on reacting.", "rev-vdW-DF2": 225.0, "r²SCAN+rVV10": 175.0, "optB88-vdW": 225.0, "RPBE": 0.0}, {"member": "H2O", "note": "With shared crowding, 50 K. The precursor's own deposition leaves 75 K of rev-vdW-DF2's window if its carbon can also become graphite with no barrier. At 275 °C rev-vdW-DF2 favours solid C after Rh(acac)3, by 0.69 eV an atom. The model keeps such atoms on top, for another dose to remove, so a real film may be less pure, or that solid. In the model all sites are alike, and each fragment and top has the best place that was found, so on this face every site can act as the step's edge, and the terraces have no paths of their own. The precursor's carbon has no sink in the model's main runs, so any that stays shuts the face, and limits the growth by assumption. A lack of deposition by the precursor alone, or a window's upper end, is therefore no sign that it's stable. In the other limit, if its carbon can also become graphite with no barrier, which may be too easy, the precursor alone first goes on depositing at 200 °C in rev-vdW-DF2. Only bare C atoms and chains become graphite, so any other fragments can jam the face, and delay that by over 100 K. Near or below the simulated amounts of C*, DFT's layers rebuild the face or react, so their saturation is unsure, and a real face may go on reacting.", "rev-vdW-DF2": 300.0, "r²SCAN+rVV10": 275.0, "optB88-vdW": 300.0, "RPBE": 0.0}, {"member": "HCOOH", "note": "With shared crowding, 125 K. The precursor's own deposition leaves 0 K of rev-vdW-DF2's window if its carbon can also become graphite with no barrier. At 375 °C rev-vdW-DF2 favours solid C after Rh(acac)3, by 0.67 eV an atom. The model keeps such atoms on top, for another dose to remove, so a real film may be less pure, or that solid. In the model all sites are alike, and each fragment and top has the best place that was found, so on this face every site can act as the step's edge, and the terraces have no paths of their own. The precursor's carbon has no sink in the model's main runs, so any that stays shuts the face, and limits the growth by assumption. A lack of deposition by the precursor alone, or a window's upper end, is therefore no sign that it's stable. In the other limit, if its carbon can also become graphite with no barrier, which may be too easy, the precursor alone first goes on depositing at 200 °C in rev-vdW-DF2. Only bare C atoms and chains become graphite, so any other fragments can jam the face, and delay that by over 100 K.", "rev-vdW-DF2": 100.0, "r²SCAN+rVV10": 75.0, "optB88-vdW": 100.0, "RPBE": 0.0}, {"member": "N2H4", "note": "With shared crowding, 50 K. The precursor's own deposition leaves 0 K of rev-vdW-DF2's window if its carbon can also become graphite with no barrier. At 325 °C rev-vdW-DF2 favours solid C after Rh(acac)3, by 0.61 eV an atom. The model keeps such atoms on top, for another dose to remove, so a real film may be less pure, or that solid. In the model all sites are alike, and each fragment and top has the best place that was found, so on this face every site can act as the step's edge, and the terraces have no paths of their own. The precursor's carbon has no sink in the model's main runs, so any that stays shuts the face, and limits the growth by assumption. A lack of deposition by the precursor alone, or a window's upper end, is therefore no sign that it's stable. In the other limit, if its carbon can also become graphite with no barrier, which may be too easy, the precursor alone first goes on depositing at 200 °C in rev-vdW-DF2. Only bare C atoms and chains become graphite, so any other fragments can jam the face, and delay that by over 100 K.", "rev-vdW-DF2": 175.0, "r²SCAN+rVV10": 175.0, "optB88-vdW": 150.0, "RPBE": 0.0}, {"member": "NH3", "note": "With shared crowding, 50 K. The precursor's own deposition leaves 0 K of rev-vdW-DF2's window if its carbon can also become graphite with no barrier. At 375 °C rev-vdW-DF2 favours solid C after Rh(acac)3, by 0.66 eV an atom. The model keeps such atoms on top, for another dose to remove, so a real film may be less pure, or that solid. In the model all sites are alike, and each fragment and top has the best place that was found, so on this face every site can act as the step's edge, and the terraces have no paths of their own. The precursor's carbon has no sink in the model's main runs, so any that stays shuts the face, and limits the growth by assumption. A lack of deposition by the precursor alone, or a window's upper end, is therefore no sign that it's stable. In the other limit, if its carbon can also become graphite with no barrier, which may be too easy, the precursor alone first goes on depositing at 200 °C in rev-vdW-DF2. Only bare C atoms and chains become graphite, so any other fragments can jam the face, and delay that by over 100 K. Near or below the simulated amounts of C*, DFT's layers rebuild the face or react, so their saturation is unsure, and a real face may go on reacting.", "rev-vdW-DF2": 75.0, "r²SCAN+rVV10": 50.0, "optB88-vdW": 75.0, "RPBE": 0.0}, {"member": "O2", "note": "With shared crowding, 0 K. The precursor's own deposition leaves 100 K of rev-vdW-DF2's window if its carbon can also become graphite with no barrier. At 275 °C rev-vdW-DF2 favours solid C after Rh(acac)3, by 0.66 eV an atom; and RhO2 after O2, by 0.46 eV an atom. The model keeps such atoms on top, for another dose to remove, so a real film may be less pure, or that solid. In the model all sites are alike, and each fragment and top has the best place that was found, so on this face every site can act as the step's edge, and the terraces have no paths of their own. The precursor's carbon has no sink in the model's main runs, so any that stays shuts the face, and limits the growth by assumption. A lack of deposition by the precursor alone, or a window's upper end, is therefore no sign that it's stable. In the other limit, if its carbon can also become graphite with no barrier, which may be too easy, the precursor alone first goes on depositing at 200 °C in rev-vdW-DF2. Only bare C atoms and chains become graphite, so any other fragments can jam the face, and delay that by over 100 K. RhO2 leaves as fast as its vapour pressure in the model allows at 350 to 425 °C in RPBE. That rate is an upper bound, and the pressure can be several powers of ten off, so any etching, onset or end of growth there is unsure. Up to 400 °C the film is etched as RhO2 in only some functionals (375 to 400 °C in RPBE), so that may be their error. At 375 °C that gas's vapour pressure is about 1e-17 Pa in rev-vdW-DF2, 1e-23 Pa in r²SCAN+rVV10, 1e-18 Pa in optB88-vdW and 1e-5 Pa in RPBE. In rev-vdW-DF2 at 75 to 150 and 325 to 650 °C the cycles leave over 1.5 units of adsorbed oxide on each nm². It's crowded by its footprint, a rough rule on which the growth can depend strongly. Near or below the simulated amounts of C* and O*, DFT's layers rebuild the face or react, so their saturation is unsure, and a real face may go on reacting.", "rev-vdW-DF2": 300.0, "r²SCAN+rVV10": 250.0, "optB88-vdW": 300.0, "RPBE": 0.0}, {"member": "O2 and then H2", "note": "With shared crowding, 275 K. The precursor's own deposition leaves 100 K of rev-vdW-DF2's window if its carbon can also become graphite with no barrier. At 250 °C rev-vdW-DF2 favours solid C after Rh(acac)3, by 0.67 eV an atom; and RhO2 after O2, by 0.48 eV an atom. The model keeps such atoms on top, for another dose to remove, so a real film may be less pure, or that solid. In the model all sites are alike, and each fragment and top has the best place that was found, so on this face every site can act as the step's edge, and the terraces have no paths of their own. The precursor's carbon has no sink in the model's main runs, so any that stays shuts the face, and limits the growth by assumption. A lack of deposition by the precursor alone, or a window's upper end, is therefore no sign that it's stable. In the other limit, if its carbon can also become graphite with no barrier, which may be too easy, the precursor alone first goes on depositing at 200 °C in rev-vdW-DF2. Only bare C atoms and chains become graphite, so any other fragments can jam the face, and delay that by over 100 K. RhO2 leaves as fast as its vapour pressure in the model allows at 350 to 425 °C in RPBE. That rate is an upper bound, and the pressure can be several powers of ten off, so any etching, onset or end of growth there is unsure. At 100 °C in optB88-vdW; 50 °C in RPBE the cycles don't settle, but swing, and their mean is given. Such swings need the model's uniform layer, and may not be real. Up to 400 °C the film is etched as RhO2 in only some functionals (375 to 400 °C in RPBE), so that may be their error. At 375 °C that gas's vapour pressure is about 1e-17 Pa in rev-vdW-DF2, 1e-23 Pa in r²SCAN+rVV10, 1e-18 Pa in optB88-vdW and 1e-5 Pa in RPBE. Near or below the simulated amounts of C* and O*, DFT's layers rebuild the face or react, so their saturation is unsure, and a real face may go on reacting.", "rev-vdW-DF2": 325.0, "r²SCAN+rVV10": 250.0, "optB88-vdW": 350.0, "RPBE": 0.0}, {"member": "O3", "note": "With shared crowding, 0 K. The precursor's own deposition leaves 125 K of rev-vdW-DF2's window if its carbon can also become graphite with no barrier. At 250 °C rev-vdW-DF2 favours solid C after Rh(acac)3, by 0.64 eV an atom; and RhO2 after O3, by 1.06 eV an atom. The model keeps such atoms on top, for another dose to remove, so a real film may be less pure, or that solid. In the model all sites are alike, and each fragment and top has the best place that was found, so on this face every site can act as the step's edge, and the terraces have no paths of their own. The precursor's carbon has no sink in the model's main runs, so any that stays shuts the face, and limits the growth by assumption. A lack of deposition by the precursor alone, or a window's upper end, is therefore no sign that it's stable. In the other limit, if its carbon can also become graphite with no barrier, which may be too easy, the precursor alone first goes on depositing at 200 °C in rev-vdW-DF2. Only bare C atoms and chains become graphite, so any other fragments can jam the face, and delay that by over 100 K. RhO2 leaves as fast as its vapour pressure in the model allows at 375 to 650 °C in RPBE. That rate is an upper bound, and the pressure can be several powers of ten off, so any etching, onset or end of growth there is unsure. At 150 °C in r²SCAN+rVV10 the cycles don't settle, but swing, and their mean is given. Such swings need the model's uniform layer, and may not be real. Up to 400 °C the film is etched as RhO2 in only some functionals (375 to 400 °C in RPBE), so that may be their error. At 375 °C that gas's vapour pressure is about 1e-17 Pa in rev-vdW-DF2, 1e-23 Pa in r²SCAN+rVV10, 1e-18 Pa in optB88-vdW and 1e-5 Pa in RPBE. In rev-vdW-DF2 at 50 to 225 and 325 to 650 °C the cycles leave over 1.5 units of adsorbed oxide on each nm². It's crowded by its footprint, a rough rule on which the growth can depend strongly. Near or below the simulated amounts of C* and O*, DFT's layers rebuild the face or react, so their saturation is unsure, and a real face may go on reacting.", "rev-vdW-DF2": 325.0, "r²SCAN+rVV10": 250.0, "optB88-vdW": 325.0, "RPBE": 0.0}, {"member": "O3 and then H2", "note": "With shared crowding, 275 K. The precursor's own deposition leaves 100 K of rev-vdW-DF2's window if its carbon can also become graphite with no barrier. At 250 °C rev-vdW-DF2 favours solid C after Rh(acac)3, by 0.67 eV an atom; and RhO2 after O3, by 1.06 eV an atom. The model keeps such atoms on top, for another dose to remove, so a real film may be less pure, or that solid. In the model all sites are alike, and each fragment and top has the best place that was found, so on this face every site can act as the step's edge, and the terraces have no paths of their own. The precursor's carbon has no sink in the model's main runs, so any that stays shuts the face, and limits the growth by assumption. A lack of deposition by the precursor alone, or a window's upper end, is therefore no sign that it's stable. In the other limit, if its carbon can also become graphite with no barrier, which may be too easy, the precursor alone first goes on depositing at 200 °C in rev-vdW-DF2. Only bare C atoms and chains become graphite, so any other fragments can jam the face, and delay that by over 100 K. RhO2 leaves as fast as its vapour pressure in the model allows at 375 to 650 °C in RPBE. That rate is an upper bound, and the pressure can be several powers of ten off, so any etching, onset or end of growth there is unsure. Up to 400 °C the film is etched as RhO2 in only some functionals (375 to 400 °C in RPBE), so that may be their error. At 375 °C that gas's vapour pressure is about 1e-17 Pa in rev-vdW-DF2, 1e-23 Pa in r²SCAN+rVV10, 1e-18 Pa in optB88-vdW and 1e-5 Pa in RPBE. Near or below the simulated amounts of C* and O*, DFT's layers rebuild the face or react, so their saturation is unsure, and a real face may go on reacting.", "rev-vdW-DF2": 325.0, "r²SCAN+rVV10": 250.0, "optB88-vdW": 350.0, "RPBE": 0.0}, {"member": "Si2H6", "note": "In the model all sites are alike, and each fragment and top has the best place that was found, so on this face every site can act as the step's edge, and the terraces have no paths of their own. The precursor's carbon has no sink in the model's main runs, so any that stays shuts the face, and limits the growth by assumption. A lack of deposition by the precursor alone, or a window's upper end, is therefore no sign that it's stable. In the other limit, if its carbon can also become graphite with no barrier, which may be too easy, the precursor alone first goes on depositing at 200 °C in rev-vdW-DF2. Only bare C atoms and chains become graphite, so any other fragments can jam the face, and delay that by over 100 K. Near or below the simulated amounts of C* and Si*, DFT's layers rebuild the face or react, so their saturation is unsure, and a real face may go on reacting.", "rev-vdW-DF2": 0.0, "r²SCAN+rVV10": 0.0, "optB88-vdW": 0.0, "RPBE": 0.0}, {"member": "SiH4", "note": "In the model all sites are alike, and each fragment and top has the best place that was found, so on this face every site can act as the step's edge, and the terraces have no paths of their own. The precursor's carbon has no sink in the model's main runs, so any that stays shuts the face, and limits the growth by assumption. A lack of deposition by the precursor alone, or a window's upper end, is therefore no sign that it's stable. In the other limit, if its carbon can also become graphite with no barrier, which may be too easy, the precursor alone first goes on depositing at 200 °C in rev-vdW-DF2. Only bare C atoms and chains become graphite, so any other fragments can jam the face, and delay that by over 100 K. Near or below the simulated amounts of C* and Si*, DFT's layers rebuild the face or react, so their saturation is unsure, and a real face may go on reacting.", "rev-vdW-DF2": 0.0, "r²SCAN+rVV10": 0.0, "optB88-vdW": 0.0, "RPBE": 0.0}], "agreement": {"margin": 25.0, "all methods but RPBE": {"on_each_member's_sign": {"agree": 9, "disagree": 0, "too_close_to_tell": 5}, "on_each_pair's_order": {"agree": 69, "disagree": 0, "too_close_to_tell": 22}}, "all methods": {"on_each_member's_sign": {"agree": 0, "disagree": 0, "too_close_to_tell": 14}, "on_each_pair's_order": {"agree": 0, "disagree": 0, "too_close_to_tell": 91}}, "r²SCAN+rVV10 against rev-vdW-DF2": {"on_each_member's_sign": {"agree": 9, "disagree": 0, "too_close_to_tell": 5}, "on_each_pair's_order": {"agree": 69, "disagree": 0, "too_close_to_tell": 22}, "mean_difference": -28.6, "mean_absolute_difference_as_percent_of_the_mean_size": 18.6, "mean_absolute_difference_in_changes_between_members_as_percent_of_their_mean_size": 21.2}, "optB88-vdW against rev-vdW-DF2": {"on_each_member's_sign": {"agree": 9, "disagree": 0, "too_close_to_tell": 5}, "on_each_pair's_order": {"agree": 70, "disagree": 0, "too_close_to_tell": 21}, "mean_difference": 1.79, "mean_absolute_difference_as_percent_of_the_mean_size": 3.5, "mean_absolute_difference_in_changes_between_members_as_percent_of_their_mean_size": 6.2}, "RPBE against rev-vdW-DF2": {"on_each_member's_sign": {"agree": 0, "disagree": 0, "too_close_to_tell": 14}, "on_each_pair's_order": {"agree": 0, "disagree": 0, "too_close_to_tell": 91}, "mean_difference": -154.0, "mean_absolute_difference_as_percent_of_the_mean_size": 100.0, "mean_absolute_difference_in_changes_between_members_as_percent_of_their_mean_size": 100.0}}}]}